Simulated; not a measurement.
{"material": "Cmcm ZrSi₂(010) on R-3c NaNO₃(10-14)", "family": "metals on semiconductors and insulators", "design": {"substrate": "NaNO3", "film": "ZrSi2", "fit": 1}, "method": "One abrupt interface between two stoichiometric slabs in vacuum, at 0 K, with the film strained to the substrate. Indices are on the axes of each space group's standard setting. Each crystal was relaxed beforehand in r²SCAN+rVV10 in VASP. The learned potential PET-MAD ranked its faces and endings, and with D3 chose the arrangement, and but for magnetic metals and some other magnets set the film's thinning and inner displacements and each slab's far face, which DFT holds as they are. r²SCAN+rVV10 in our DFT code (PAW, 480 eV, dipole correction) relaxed up to 6 Å on each side of the interface, and the same atoms of each slab alone, for up to three pairs of endings. The values are those of the pair with the highest work of separation less the cost of its two cuts, which is the potential's less what the bare slabs gain in DFT. That pair's bare film is then compared, by its shape, with a table, made once beforehand, of the substrates that this library's calculations relaxed for the same cut of its face. Here the most like of them lies clearly above the lowest in a cell that tiles this one, of those with no more paired anions. So the film is also started from that lowest slab, strained to fit, and relaxed and run in the same way as the search's. It ends 0.23 J/m² lower, so the work of separation, the film's bare levels and the dipole are that film's. Band edges are those of the unstrained bulk crystals in HSE06, plus any spin–orbit shift, lined up by the atoms' potentials in each slab's middle, and followed to the interface along any field there.", "check_against_measurements": {"summary": "The barriers were compared with published measurements on 249 pairs, whatever face was measured and with a pair's two barriers related by its measured gap, and were 0.45 eV off for electrons and 0.53 for holes (root mean square), with the largest misses on wide gaps. Their differences between two substrates under one metal beat predicting none, though for electrons only narrowly without the gaps of over 5 eV, but those between two metals on one substrate didn't: they were 0.44 eV off against 0.38, though 70% of those measured at 0.2 eV or more had the right sign. The works were compared with those of 62 pairs, mostly from liquid drops on ceramics or glass and then raised by 28% (the median by which the solid metals' calculated surface energies exceed their liquids' measured surface tensions), and were 0.76 J/m² too high on average, most of all on nitrides, SiC and diamond, and their differences were worse than predicting none (1.04 against 0.54 J/m²). The dipole is unchecked. Where two metals' barriers were calculated to differ by 0.65 eV or more, the measured difference was typically a third of that, so a ranking of metals is the calculation's, and may not hold in real contacts. The 25 electron barriers that were calculated at 0.6 eV or less, with 1.5 eV or more for holes, were 0.5 eV too low on average. About a fifth of the library was added after this comparison: most of its magnets, ordered alloys and semimetals, every crystal of over 24 atoms, and those with Pr, Nd or a noble gas. Eleven electron barriers with those metals, seven of them Cr's, were then 0.77 eV off, or 0.43 without Cr on BN, which was 2.2 eV too low. Three more were stopped unfinished.", "properties": {"electron barrier": {"bar": "missed, with an error in a change of substrate of 0.63 eV, against a bar of 0.40 and 1.31 for predicting no change", "least_change_taken_as_resolved": "0.65 eV"}, "hole barrier": {"bar": "missed, with an error in a change of substrate of 0.80 eV, against a bar of 0.40 and 1.71 for predicting no change", "least_change_taken_as_resolved": "0.8 eV"}}, "failed": {"a barrier's change between two metals on one substrate": "an error of 0.44 eV, against a bar of 0.40 and 0.38 for predicting no change", "work of separation": "an error in a change of 1.04 J/m², against a bar of 0.45 and 0.54 for predicting no change"}}, "known_limit": "Against measurements of liquid metals on crystals with a gap, this method's works of separation did worse than predicting no change. They are those of ideal, clean faces, and can be many times the measured ones, above all on diamond, SiC and nitrides. Our DFT code often warns that a k-mesh, which is shifted off Γ, lacks the crystal's symmetry. For 107 bulk crystals with that warning, the HSE06 gaps were within 0.1 eV of VASP's. Its effect on the slabs is untested.", "warnings": ["Nothing tests how far the two crystals would react in time, or whether this interface could be grown. Other faces, endings or oxygen contents can give very different values."], "caution": "Some of these results are doubtful; see the notes after them.", "substrate": {"formula": "NaNO3", "space_group": "R-3c", "lattice_lengths_A": [5.034, 5.034, 15.959], "face": "(10-14)", "cells_in_the_ending": 1, "outer_planes_before_relaxing": "O₂, Na₂N₂O₂ at 0.7 Å, O₂ at 1.5 Å, O₂ at 2.9 Å", "on_the_relaxed_bare_face": "each element's outermost atom lies at a depth of 0.0 Å for O, 0.7 Å for N and 0.8 Å for Na", "hse06_gap_eV": 5.13, "r2scan_rvv10_gap_without_spin_orbit_coupling_eV": 3.61, "spin_orbit_coupling_included": false, "bare_ionisation_energy_eV": 7.99, "bare_electron_affinity_eV": 2.86}, "film": {"formula": "ZrSi2", "space_group": "Cmcm", "lattice_lengths_A": [3.682, 14.811, 3.664], "face": "(010)", "cells_in_the_ending": 1, "outer_planes_before_relaxing": "Zr, Si at 0.8 Å, Si at 2.3 Å", "on_the_relaxed_bare_face": "each element's outermost atom lies at a depth of 0.0 Å for Si and 0.7 Å for Zr", "note": "The lattice lengths are the unstrained crystal's, and the bare levels the strained film's.", "bare_work_function_eV": 4.49}, "fit": "6 cells of ZrSi₂(010) on 2 of NaNO₃(10-14), with [101] along [1-210], in 79.3 Å² and 212 atoms; the film is strained by +1.1% and −3.1% in the plane and +1.0% along its normal", "values": {"electron_barrier_eV": 0.67, "hole_barrier_eV": 4.46, "work_of_separation_J_per_m2": 2.41, "shortest_distance_across_A": 1.83, "interface_dipole_eV": 0.97}, "standard_errors": {}, "definitions": {"electron_barrier_eV": "The substrate's conduction edge less the Fermi level.", "hole_barrier_eV": "The Fermi level less the substrate's valence edge.", "work_of_separation_J_per_m2": "The energy to part the interface into two relaxed slabs, with the film still strained.", "shortest_distance_across_A": "The shortest distance between an atom of the substrate and one of the film.", "interface_dipole_eV": "How far joining raises the film's levels against the substrate's, from where a common vacuum level puts them."}, "search": ["the learned potential PET-MAD, with D3's dispersion, relaxed 30 placings of 3 pairs of endings, and has a work of separation of 2.74 J/m² for this one, against its own bare slabs", "NaNO₃ ends, before relaxing and in one cell of its face, in O₂, Na₂N₂O₂ at 0.7 Å, O₂ at 1.5 Å, O₂ at 2.9 Å", "ZrSi₂ ends, before relaxing and in one cell of its face, in Zr, Si at 0.8 Å, Si at 2.3 Å"], "other_endings": [], "bonding": "shortest distance across 1.83 Å (Zr–O, the film's atom first); contacts within 1.17 times their covalent radii and 0.7 Å of both atoms' shortest: Zr–O 12.6 per nm² at 1.83–2.36 Å, Zr–N 1.3 per nm² at 2.69 Å", "structure": {"cell_A": [[5.034, 0.0, 0.0], [0.0, 15.76, 0.0], [0.0, 0.0, 48.0]], "symbols": "O O Na Na N N O O O O O O Na Na N N O O O O O O Na Na N N O O O O O O Na Na N N O O O O O O Na Na N N O O O O O O Na Na N N O O O O O O Na Na N N O O O O O O Na Na N N O O O O O O Na Na N N O O O O O O Na Na N N O O O O O O Na Na N N O O O O O O Na Na N N O O O O O O Na Na N N O O O O O O Na Na N N O O O O Si Si Zr Si Si Zr Si Si Zr Si Si Zr Si Si Zr Si Si Zr Si Si Zr Si Si Zr Si Si Zr Si Si Zr Si Si Zr Si Si Zr Si Si Zr Si Si Zr Si Si Zr Si Si Zr Si Si Zr Si Si Zr Si Si Zr Si Si Zr Si Si Zr Si Si Zr Si Si Zr Si Si Zr", "substrate_atoms": 140, "positions_from_the_learned_potential_A": [[1.85, 5.63, 6.73], [3.17, 1.68, 6.74], [5.02, 0.47, 7.54], [0.0, 4.42, 7.53], [2.51, 2.46, 7.44], [2.51, 6.4, 7.44], [1.25, 2.44, 7.4], [3.76, 6.38, 7.4], [3.08, 3.28, 8.19], [1.94, 7.22, 8.2], [4.38, 0.91, 9.75], [0.64, 4.84, 9.74], [2.52, 3.64, 10.47], [2.51, 7.58, 10.47], [0.0, 5.63, 10.47], [5.03, 1.69, 10.48], [3.79, 5.62, 10.45], [1.24, 1.68, 10.46], [0.61, 6.42, 11.22], [4.42, 2.49, 11.23], [1.89, 4.06, 12.72], [3.15, 0.12, 12.72], [5.03, 6.83, 13.46], [5.03, 2.89, 13.46], [2.52, 0.92, 13.46], [2.52, 4.86, 13.46], [1.26, 0.92, 13.46], [3.78, 4.86, 13.46], [3.15, 1.73, 14.19], [1.89, 5.67, 14.19], [4.41, 7.28, 15.66], [0.63, 3.34, 15.66], [2.52, 2.17, 16.4], [2.52, 6.11, 16.4], [5.03, 4.14, 16.4], [5.03, 0.2, 16.4], [3.78, 4.14, 16.4], [1.26, 0.2, 16.4], [0.63, 4.94, 17.14], [4.41, 1.0, 17.14], [1.89, 2.61, 18.61], [3.15, 6.55, 18.61], [5.03, 5.39, 19.34], [5.03, 1.45, 19.34], [2.52, 7.36, 19.34], [2.52, 3.42, 19.34], [1.26, 7.36, 19.34], [3.78, 3.42, 19.34], [3.15, 0.28, 20.08], [1.89, 4.22, 20.08], [4.48, 5.74, 21.59], [0.52, 1.84, 21.68], [2.56, 0.77, 22.22], [2.39, 4.73, 22.22], [4.99, 2.67, 22.42], [4.9, 6.57, 22.42], [3.75, 2.8, 22.39], [1.1, 6.7, 22.63], [0.64, 3.37, 23.21], [4.09, 7.26, 23.08], [2.75, 1.23, 24.6], [2.46, 5.03, 24.57], [4.55, 4.0, 25.14], [0.86, 15.13, 25.01], [2.46, 5.95, 25.38], [2.91, 1.33, 25.81], [1.38, 5.93, 26.16], [3.93, 1.89, 26.31], [3.3, 4.34, 27.16], [2.01, 0.82, 26.58], [1.85, 13.51, 6.73], [3.17, 9.56, 6.74], [5.02, 8.35, 7.54], [0.0, 12.3, 7.53], [2.51, 10.34, 7.44], [2.51, 14.28, 7.44], [1.25, 10.32, 7.4], [3.76, 14.26, 7.4], [3.08, 11.16, 8.19], [1.94, 15.1, 8.2], [4.38, 8.79, 9.75], [0.64, 12.72, 9.74], [2.52, 11.52, 10.47], [2.51, 15.46, 10.47], [0.0, 13.51, 10.47], [5.03, 9.57, 10.48], [3.79, 13.5, 10.45], [1.24, 9.56, 10.46], [0.61, 14.3, 11.22], [4.42, 10.37, 11.23], [1.89, 11.94, 12.72], [3.15, 8.0, 12.72], [5.03, 14.71, 13.46], [5.03, 10.77, 13.46], [2.52, 8.8, 13.46], [2.52, 12.74, 13.46], [1.26, 8.8, 13.46], [3.78, 12.74, 13.46], [3.15, 9.61, 14.19], [1.89, 13.55, 14.19], [4.41, 15.16, 15.66], [0.63, 11.22, 15.66], [2.52, 10.05, 16.4], [2.52, 13.99, 16.4], [5.03, 12.02, 16.4], [5.03, 8.08, 16.4], [3.78, 12.02, 16.4], [1.26, 8.08, 16.4], [0.63, 12.82, 17.14], [4.41, 8.88, 17.14], [1.89, 10.49, 18.61], [3.15, 14.43, 18.61], [5.03, 13.27, 19.34], [5.03, 9.33, 19.34], [2.52, 15.24, 19.34], [2.52, 11.3, 19.34], [1.26, 15.24, 19.34], [3.78, 11.3, 19.34], [3.15, 8.16, 20.08], [1.89, 12.1, 20.08], [4.54, 13.72, 21.66], [0.57, 9.77, 21.63], [2.48, 8.67, 22.21], [2.53, 12.54, 22.29], [5.03, 10.57, 22.4], [0.02, 14.48, 22.49], [3.78, 10.61, 22.44], [1.27, 14.49, 22.67], [0.66, 11.32, 23.15], [4.35, 15.25, 23.19], [2.01, 9.13, 24.55], [3.35, 12.89, 24.79], [4.87, 10.95, 25.37], [0.3, 7.66, 24.94], [3.0, 13.87, 25.42], [2.71, 9.92, 25.18], [0.54, 12.24, 27.11], [4.65, 8.8, 26.63], [3.87, 14.32, 26.31], [2.18, 10.34, 26.28], [0.6, 12.22, 41.26], [0.6, 14.87, 41.27], [1.85, 13.54, 39.08], [4.37, 13.55, 38.31], [3.11, 12.24, 36.76], [0.59, 12.24, 35.93], [1.85, 10.92, 33.78], [1.85, 13.55, 33.79], [0.6, 14.84, 31.65], [0.59, 12.24, 30.73], [1.95, 13.58, 29.29], [1.71, 11.01, 28.25], [0.6, 1.72, 41.26], [0.6, 4.36, 41.27], [1.85, 3.04, 39.08], [4.37, 3.04, 38.31], [3.11, 1.73, 36.76], [0.59, 1.73, 35.93], [1.85, 0.42, 33.78], [1.85, 3.04, 33.79], [0.59, 4.36, 31.64], [0.54, 1.72, 30.89], [1.68, 3.03, 29.32], [1.85, 0.45, 28.71], [3.12, 14.85, 41.26], [3.11, 1.73, 41.27], [4.37, 0.41, 39.08], [1.85, 0.41, 38.31], [0.59, 14.86, 36.76], [3.11, 14.86, 35.93], [4.37, 13.55, 33.78], [4.37, 0.41, 33.79], [3.08, 1.74, 31.66], [3.13, 14.86, 30.87], [4.37, 0.38, 29.3], [4.52, 13.47, 28.26], [0.6, 6.97, 41.26], [0.6, 9.61, 41.27], [1.85, 8.29, 39.08], [4.37, 8.29, 38.31], [3.11, 6.98, 36.76], [0.59, 6.98, 35.93], [1.85, 5.67, 33.78], [1.85, 8.29, 33.79], [0.58, 9.62, 31.63], [0.64, 6.99, 30.82], [1.88, 8.27, 29.23], [2.04, 5.54, 28.26], [3.12, 4.34, 41.26], [3.11, 6.99, 41.27], [4.37, 5.66, 39.08], [1.85, 5.67, 38.31], [0.59, 4.36, 36.76], [3.11, 4.36, 35.93], [4.37, 3.04, 33.78], [4.37, 5.67, 33.79], [3.13, 6.97, 31.63], [3.11, 4.36, 30.72], [4.5, 5.71, 29.28], [4.15, 3.04, 28.43], [3.12, 9.6, 41.26], [3.11, 12.24, 41.27], [4.37, 10.92, 39.08], [1.85, 10.92, 38.31], [0.59, 9.61, 36.76], [3.11, 9.61, 35.93], [4.37, 8.3, 33.78], [4.37, 10.92, 33.79], [3.11, 12.23, 31.64], [3.08, 9.59, 30.83], [4.25, 10.92, 29.32], [4.42, 8.37, 28.38]], "relaxed_positions_A": [[1.85, 5.63, 6.73], [3.17, 1.68, 6.74], [5.02, 0.47, 7.54], [0.0, 4.42, 7.53], [2.51, 2.46, 7.44], [2.51, 6.4, 7.44], [1.25, 2.44, 7.4], [3.76, 6.38, 7.4], [3.08, 3.28, 8.19], [1.94, 7.22, 8.2], [4.38, 0.91, 9.75], [0.64, 4.84, 9.74], [2.52, 3.64, 10.47], [2.51, 7.58, 10.47], [0.0, 5.63, 10.47], [5.03, 1.69, 10.48], [3.79, 5.62, 10.45], [1.24, 1.68, 10.46], [0.61, 6.42, 11.22], [4.42, 2.49, 11.23], [1.89, 4.06, 12.72], [3.15, 0.12, 12.72], [5.03, 6.83, 13.46], [5.03, 2.89, 13.46], [2.52, 0.92, 13.46], [2.52, 4.86, 13.46], [1.26, 0.92, 13.46], [3.78, 4.86, 13.46], [3.15, 1.73, 14.19], [1.89, 5.67, 14.19], [4.41, 7.28, 15.66], [0.63, 3.34, 15.66], [2.52, 2.17, 16.4], [2.52, 6.11, 16.4], [5.03, 4.14, 16.4], [5.03, 0.2, 16.4], [3.78, 4.14, 16.4], [1.26, 0.2, 16.4], [0.63, 4.94, 17.14], [4.41, 1.0, 17.14], [1.89, 2.61, 18.61], [3.15, 6.55, 18.61], [5.03, 5.39, 19.34], [5.03, 1.45, 19.34], [2.52, 7.36, 19.34], [2.52, 3.42, 19.34], [1.26, 7.36, 19.34], [3.78, 3.42, 19.34], [3.15, 0.28, 20.08], [1.89, 4.22, 20.08], [4.33, 5.81, 21.53], [0.63, 1.86, 21.61], [2.54, 0.67, 22.33], [2.44, 4.63, 22.37], [4.99, 2.67, 22.29], [4.95, 6.61, 22.26], [3.75, 2.69, 22.17], [1.17, 6.59, 22.31], [0.53, 3.44, 23.1], [4.32, 7.44, 22.96], [2.72, 1.37, 24.51], [2.71, 5.3, 24.58], [4.55, 3.99, 25.16], [0.68, 14.74, 25.21], [2.27, 6.08, 25.45], [2.86, 1.28, 25.74], [1.1, 5.58, 26.06], [3.9, 1.72, 26.31], [3.26, 4.15, 27.04], [1.93, 0.73, 26.43], [1.85, 13.51, 6.73], [3.17, 9.56, 6.74], [5.02, 8.35, 7.54], [0.0, 12.3, 7.53], [2.51, 10.34, 7.44], [2.51, 14.28, 7.44], [1.25, 10.32, 7.4], [3.76, 14.26, 7.4], [3.08, 11.16, 8.19], [1.94, 15.1, 8.2], [4.38, 8.79, 9.75], [0.64, 12.72, 9.74], [2.52, 11.52, 10.47], [2.51, 15.46, 10.47], [0.0, 13.51, 10.47], [5.03, 9.57, 10.48], [3.79, 13.5, 10.45], [1.24, 9.56, 10.46], [0.61, 14.3, 11.22], [4.42, 10.37, 11.23], [1.89, 11.94, 12.72], [3.15, 8.0, 12.72], [5.03, 14.71, 13.46], [5.03, 10.77, 13.46], [2.52, 8.8, 13.46], [2.52, 12.74, 13.46], [1.26, 8.8, 13.46], [3.78, 12.74, 13.46], [3.15, 9.61, 14.19], [1.89, 13.55, 14.19], [4.41, 15.16, 15.66], [0.63, 11.22, 15.66], [2.52, 10.05, 16.4], [2.52, 13.99, 16.4], [5.03, 12.02, 16.4], [5.03, 8.08, 16.4], [3.78, 12.02, 16.4], [1.26, 8.08, 16.4], [0.63, 12.82, 17.14], [4.41, 8.88, 17.14], [1.89, 10.49, 18.61], [3.15, 14.43, 18.61], [5.03, 13.27, 19.34], [5.03, 9.33, 19.34], [2.52, 15.24, 19.34], [2.52, 11.3, 19.34], [1.26, 15.24, 19.34], [3.78, 11.3, 19.34], [3.15, 8.16, 20.08], [1.89, 12.1, 20.08], [4.45, 13.78, 21.58], [0.69, 9.82, 21.51], [2.46, 8.58, 22.27], [2.59, 12.46, 22.4], [5.05, 10.57, 22.26], [0.03, 14.48, 22.41], [3.8, 10.5, 22.24], [1.28, 14.4, 22.52], [0.58, 11.36, 23.03], [4.45, 15.26, 23.16], [1.84, 9.17, 24.42], [3.48, 12.88, 24.6], [4.79, 10.84, 25.34], [0.31, 7.52, 25.03], [2.91, 13.75, 25.29], [2.59, 9.92, 25.07], [0.51, 12.2, 26.98], [4.52, 8.79, 26.54], [3.58, 14.12, 26.35], [2.11, 10.29, 26.19], [0.51, 12.11, 41.19], [0.51, 14.75, 41.2], [1.77, 13.43, 39.01], [4.28, 13.43, 38.24], [3.02, 12.12, 36.69], [0.5, 12.12, 35.87], [1.77, 10.81, 33.72], [1.77, 13.43, 33.72], [0.51, 14.73, 31.58], [0.51, 12.13, 30.67], [1.83, 13.48, 29.21], [1.62, 10.93, 28.19], [0.51, 1.6, 41.19], [0.51, 4.25, 41.2], [1.77, 2.93, 39.01], [4.28, 2.93, 38.24], [3.02, 1.62, 36.69], [0.5, 1.62, 35.87], [1.77, 0.3, 33.72], [1.77, 2.93, 33.72], [0.52, 4.24, 31.56], [0.48, 1.59, 30.78], [1.65, 2.91, 29.24], [1.76, 0.34, 28.58], [3.03, 14.74, 41.19], [3.03, 1.62, 41.2], [4.28, 0.3, 39.01], [1.76, 0.3, 38.24], [0.5, 14.75, 36.69], [3.02, 14.75, 35.87], [4.28, 13.44, 33.72], [4.28, 0.3, 33.72], [3.0, 1.63, 31.58], [3.03, 14.76, 30.78], [4.3, 0.25, 29.22], [4.43, 13.32, 28.21], [0.51, 6.86, 41.19], [0.51, 9.5, 41.2], [1.77, 8.18, 39.01], [4.28, 8.18, 38.24], [3.02, 6.87, 36.69], [0.5, 6.87, 35.87], [1.77, 5.56, 33.72], [1.77, 8.18, 33.72], [0.48, 9.5, 31.55], [0.55, 6.87, 30.7], [1.79, 8.14, 29.11], [1.99, 5.36, 28.03], [3.03, 4.23, 41.19], [3.03, 6.87, 41.2], [4.28, 5.55, 39.01], [1.76, 5.55, 38.24], [0.5, 4.24, 36.69], [3.02, 4.24, 35.87], [4.28, 2.93, 33.72], [4.28, 5.55, 33.72], [3.05, 6.86, 31.55], [3.04, 4.26, 30.62], [4.41, 5.58, 29.15], [4.13, 2.89, 28.35], [3.03, 9.48, 41.19], [3.03, 12.13, 41.2], [4.28, 10.81, 39.01], [1.76, 10.81, 38.24], [0.5, 9.5, 36.69], [3.02, 9.5, 35.87], [4.28, 8.18, 33.72], [4.28, 10.81, 33.72], [3.02, 12.11, 31.57], [2.98, 9.47, 30.72], [4.17, 10.82, 29.24], [4.31, 8.26, 28.29]], "largest_force_eV_per_A": 0.171}, "notes_on_the_results": {"warnings": ["The joined cell has rearranged, moving an atom of O in NaNO₃ by 2.8 Å, and another search could end elsewhere.", "The crystals have begun to react or mix, and the values include that. These atoms have lost at least half of their shortest bonds to their own crystal, and are bonded to the other: 3 O of NaNO₃ (from N to Zr).", "Alone, the slab of ZrSi₂ has rearranged, moving an atom of Si by 1.5 Å. Its bare levels are that slab's, and the work is measured against it.", "The joined cell is the search's own, and wasn't started again from the lower bare film, so it may not be the lowest. A lower one would have a higher work, and could have another line-up and dipole.", "The comparison with measurements had each search's own bare slabs and joined cell, so it doesn't test a work that is found this way."]}, "run_times": ["structure search with the learned potential PET-MAD and D3 (212 atoms): 873 s on 16 vCPUs (AMD EPYC).", "r²SCAN+rVV10 potentials and edges of a bulk crystal in our DFT code (10 atoms): 6 s on 16 vCPUs (AMD EPYC).", "HSE06 band edges of a bulk crystal in our DFT code (10 atoms): 7 s on 16 vCPUs (AMD EPYC).", "r²SCAN+rVV10 relaxation of a slab in our DFT code, 4 runs (72 to 212 atoms): 104 to 1,932 s each on 16 vCPUs (AMD EPYC).", "r²SCAN+rVV10 single point of a slab in our DFT code, 3 runs (72 to 212 atoms): 40 to 253 s each on 16 vCPUs (AMD EPYC, Intel Xeon).", "r²SCAN+rVV10 relaxation of the film that starts from the table's slab in our DFT code (72 atoms): 100 s on 16 vCPUs (Intel Xeon).", "r²SCAN+rVV10 single point of the film that starts from the table's slab in our DFT code (72 atoms): 50 s on 16 vCPUs (Intel Xeon).", "HSE06 band edges of NaNO₃, at listed points and over the zone, in our DFT code (10 atoms): 10 s on 16 vCPUs (AMD EPYC)."]}